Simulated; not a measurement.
{"series": "The size of Hg on a site of Ge in crystals with a gap, at the charge 0", "what_changes": "the host", "about": "These values are gathered from the members' own records, and the series may have further members that aren't given here. A pair of members is compared in the methods that have both. The methods disagree on it if two put it in opposite orders, each by more than any stated margin, and it's otherwise too close to tell if one is within that margin. Signs are counted likewise. A percentage is null where the mean size is within the margin. Agreement between methods doesn't show that they're right.", "quantities": [{"quantity": "the relaxation volume, in Å³", "methods_and_checks": ["Plane-wave PAW DFT, from supercells' stresses, with each method on its own lattice. Against measurements, and as a share of their mean size, HSE06 missed the volumes of 12 dopants in Si, Ge, GaAs and diamond by 20% on average, the pressure shifts of 16 levels in Si, Ge, GaAs and InP by 19%, and the traceless dipoles of 6 defects in Si and diamond by 26%, with every clear sign right. Most of those levels' shifts are largely the band's own. No other host was checked, and so no oxide or nitride."], "members": [{"member": "germanium", "note": "This volume may depend on the supercell."}, {"member": "rutile GeO2", "HSE06": 11.3, "DD-r²SCAN": 11.0, "r²SCAN": 11.8}]}]}